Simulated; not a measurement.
{"formula": "TcRh6Sn", "space_group": "P4/mmm", "property": "orbital make-up of the electronic states", "method": {"name": "r²SCAN, with Löwdin's projections of the states", "program": "our DFT code", "known_error": "In our tests on 61 crystals, our DFT code and VASP agreed within 0.05 eV on a centre and 1 point on a share nine times in ten, but another choice of orbitals often changes a share by 10 to 60% of itself, and typically moves a centre by 0.1 eV, or by 0.3 for an early metal's d and 0.7 for a metal's p."}, "notes": ["Our DFT code projects the states on free atoms' orbitals, made orthogonal by Löwdin's method, and our own script averages over energy, so counts and shares are approximate.", "A shell's centre is the mean energy of the middle 80% of its filled states, over all its element's atoms, and its marks are the means around their 10% and 90% points. Its count includes its share of the bonds, so a formally empty shell has one too.", "Energies are from the Fermi level, and states are counted down to −12 eV, or −17 for Sn 5s and Sn 5p. A shell may have gaps between its marks, so its centre is a mean and needn't be a level. Weight in a distant band can pull a mark far out, and the centre too.", "Densities of states are of both spins, and are converged to about 5%, except beside narrow peaks and in dips. Those at the Fermi level are averaged over about 0.1 eV, so beside a steep edge they take in its tail.", "The rest of the states lies in shells that aren't named, such as most elements' outer s, or in no orbital, as between the atoms. Most metals' empty p shells aren't projected on, so their neighbours' counts and shares take in part of that weight.", "These states are calculated without spin–orbit coupling, which would split Sn 5p."], "values": {"filled_shells": {"Tc 4d": {"electrons_per_atom": 5.9, "centre_eV": -3.29, "lower_mark_eV": -5.7, "upper_mark_eV": -0.6}, "Rh 4d": {"electrons_per_atom": 8.2, "centre_eV": -3.02, "lower_mark_eV": -5.4, "upper_mark_eV": -0.9}, "Sn 5s": {"electrons_per_atom": 1.3, "centre_eV": -8.43, "lower_mark_eV": -10.0, "upper_mark_eV": -2.2}, "Sn 5p": {"electrons_per_atom": 2.6, "centre_eV": -4.48, "lower_mark_eV": -6.3, "upper_mark_eV": -1.6}}, "states_at_the_fermi_level_per_eV_per_atom": 0.65, "mean_states_per_eV_per_atom_in_ranges_from_the_fermi_level": {"−1.5 to 0 eV": 1.15, "−0.3 to 0 eV": 0.64, "0 to 0.3 eV": 0.77, "0 to 1.5 eV": 0.94}, "shares_at_the_fermi_level_percent": {"Rh 4d": 68, "Tc 4d": 23, "Sn 5p": 3, "the rest": 6}, "states_at_the_fermi_level_per_eV_per_atom_of_its_element": {"Tc 4d": 1.18, "Rh 4d": 0.59, "Sn 5s": 0.015, "Sn 5p": 0.15}}, "structure": {"cell": {"a": 3.852, "c": 7.775}, "sites": [["Tc", "1a", 0, 0, 0], ["Rh", "1c", 0.5, 0.5, 0], ["Rh", "1d", 0.5, 0.5, 0.5], ["Rh", "4i", 0, 0.5, 0.2357], ["Sn", "1b", 0, 0, 0.5]], "relaxed_in": "r²SCAN", "starting_structure": "a guess, made by putting other elements into another crystal's structure, and relaxing or resizing it with learned potentials"}, "ground_state": {"method": "r²SCAN", "program": "our DFT code", "energy_above_hull_meV_per_atom": 0, "magnetic_order": "none"}, "notes_on_the_results": {"notes": ["Within 1.5 eV of the Fermi level the density of states, per eV and atom and averaged over about 0.1 eV, is highest (1.75) at −1.40 eV. Within 1.5 eV of the Fermi level it is lowest (0.46) at the upper end of that range."]}, "run_times": {"this_property": ["Our DFT code, r²SCAN single point with density of states (8 atoms, 405 k-points, 2,601-point k-mesh for the density of states): 9 s on 16 vCPUs (AMD EPYC)."]}}